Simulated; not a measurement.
{"material": "Pm-3m TaIr₃(110) on Cm ScAl₃N₄(010) [wurtzite (11-20)]", "family": "metals on semiconductors and insulators", "design": {"substrate": "ScAl3N4", "film": "TaIr3", "fit": 1}, "method": "One abrupt interface between two stoichiometric slabs in vacuum, at 0 K, with the film strained to the substrate. Indices are on the axes of each space group's standard setting. Each crystal was relaxed beforehand in r²SCAN+rVV10 in VASP. The learned potential PET-MAD ranked its faces and endings, and with D3 chose the arrangement, and but for magnetic metals and some other magnets set the film's thinning and inner displacements and each slab's far face, which DFT holds as they are. r²SCAN+rVV10 in our DFT code (PAW, 480 eV, dipole correction) relaxed up to 6 Å on each side of the interface, and the same atoms of each slab alone, for up to three pairs of endings. The values are those of the pair with the highest work of separation less the cost of its two cuts, which is the potential's less what the bare slabs gain in DFT. Band edges are those of the unstrained bulk crystals in HSE06, plus any spin–orbit shift from r²SCAN in VASP, lined up by the atoms' potentials in each slab's middle, and followed to the interface along any field there.", "check_against_measurements": {"summary": "The barriers were compared with published measurements on 249 pairs, whatever face was measured and with a pair's two barriers related by its measured gap, and were 0.45 eV off for electrons and 0.53 for holes (root mean square), with the largest misses on wide gaps. Their differences between two substrates under one metal beat predicting none, though for electrons only narrowly without the gaps of over 5 eV, but those between two metals on one substrate didn't: they were 0.44 eV off against 0.38, though 70% of those measured at 0.2 eV or more had the right sign. The works were compared with those of 62 pairs, mostly from liquid drops on ceramics or glass and then raised by 28% (the median by which the solid metals' calculated surface energies exceed their liquids' measured surface tensions), and were 0.76 J/m² too high on average, most of all on nitrides, SiC and diamond, and their differences were worse than predicting none (1.04 against 0.54 J/m²). The dipole is unchecked. Where two metals' barriers were calculated to differ by 0.65 eV or more, the measured difference was typically a third of that, so a ranking of metals is the calculation's, and may not hold in real contacts. The 25 electron barriers that were calculated at 0.6 eV or less, with 1.5 eV or more for holes, were 0.5 eV too low on average. About a fifth of the library was added after this comparison: most of its magnets, ordered alloys and semimetals, every crystal of over 24 atoms, and those with Pr, Nd or a noble gas. Eleven electron barriers with those metals, seven of them Cr's, were then 0.77 eV off, or 0.43 without Cr on BN, which was 2.2 eV too low. Three more were stopped unfinished.", "properties": {"electron barrier": {"bar": "missed, with an error in a change of substrate of 0.63 eV, against a bar of 0.40 and 1.31 for predicting no change", "least_change_taken_as_resolved": "0.65 eV"}, "hole barrier": {"bar": "missed, with an error in a change of substrate of 0.80 eV, against a bar of 0.40 and 1.71 for predicting no change", "least_change_taken_as_resolved": "0.8 eV"}}, "failed": {"a barrier's change between two metals on one substrate": "an error of 0.44 eV, against a bar of 0.40 and 0.38 for predicting no change", "work of separation": "an error in a change of 1.04 J/m², against a bar of 0.45 and 0.54 for predicting no change"}}, "known_limit": "Against measurements of liquid metals on crystals with a gap, this method's works of separation did worse than predicting no change. They are those of ideal, clean faces, and can be many times the measured ones, above all on diamond, SiC and nitrides. Our DFT code often warns that a k-mesh, which is shifted off Γ, lacks the crystal's symmetry. For 107 bulk crystals with that warning, the HSE06 gaps were within 0.1 eV of VASP's. Its effect on the slabs is untested.", "warnings": ["ScAl₃N₄ is a small ordered cell, which stands for a crystal whose mixed atoms are usually disordered. Its gap and band edges may differ from a random one's by a few tenths of an eV.", "Nothing tests how far the two crystals would react in time, or whether this interface could be grown. Other faces, endings or oxygen contents can give very different values."], "substrate": {"formula": "ScAl3N4", "space_group": "Cm", "lattice_lengths_A": [11.554, 3.202, 5.592], "face": "(010)", "cells_in_the_ending": 1, "outer_planes_before_relaxing": "ScAl₃N₄, ScAl₃N₄ at 1.6 Å", "on_the_relaxed_bare_face": "each element's outermost atom lies at a depth of 0.0 Å for Sc, 0.1 Å for N and 0.4 Å for Al", "hse06_gap_eV": 5.04, "r2scan_rvv10_gap_without_spin_orbit_coupling_eV": 4.23, "spin_orbit_coupling_included": false, "bare_ionisation_energy_eV": 6.02, "bare_electron_affinity_eV": 0.98}, "film": {"formula": "TaIr3", "space_group": "Pm-3m", "lattice_lengths_A": [3.886, 3.886, 3.886], "face": "(110)", "cells_in_the_ending": 1, "outer_planes_before_relaxing": "Ir₂, TaIr at 1.4 Å, Ir₂ at 2.7 Å", "on_the_relaxed_bare_face": "each element's outermost atom lies at a depth of 0.0 Å for Ir and 1.2 Å for Ta", "note": "The lattice lengths are the unstrained crystal's, and the bare levels the strained film's.", "bare_work_function_eV": 4.6}, "fit": "5 cells of TaIr₃(110) on 2 of ScAl₃N₄(010), with [1-10] along [001], in 113.1 Å² and 292 atoms; the film is strained by +4.1% and +1.8% in the plane and −1.2% along its normal", "values": {"electron_barrier_eV": 2.52, "hole_barrier_eV": 2.52, "work_of_separation_J_per_m2": 2.6, "shortest_distance_across_A": 1.95, "interface_dipole_eV": 1.09}, "standard_errors": {}, "definitions": {"electron_barrier_eV": "The substrate's conduction edge less the Fermi level.", "hole_barrier_eV": "The Fermi level less the substrate's valence edge.", "work_of_separation_J_per_m2": "The energy to part the interface into two relaxed slabs, with the film still strained.", "shortest_distance_across_A": "The shortest distance between an atom of the substrate and one of the film.", "interface_dipole_eV": "How far joining raises the film's levels against the substrate's, from where a common vacuum level puts them."}, "search": ["the learned potential PET-MAD, with D3's dispersion, relaxed 32 placings of 2 pairs of endings, and has a work of separation of 2.66 J/m² for this one", "ScAl₃N₄ ends, before relaxing and in one cell of its face, in ScAl₃N₄, ScAl₃N₄ at 1.6 Å", "TaIr₃ ends, before relaxing and in one cell of its face, in Ir₂, TaIr at 1.4 Å, Ir₂ at 2.7 Å", "ScAl₃N₄'s indices are on its ordered cell's axes, and its (010) is the (11-20) face of its parent wurtzite"], "other_endings": ["in the same DFT with TaIr₃ ending in TaIr, Ir₂ at 1.4 Å, TaIr at 2.7 Å, which ranks 0.49 J/m² behind: electron barrier 2.23 eV, hole barrier 2.81 eV, dipole +0.95 eV and work of separation 2.12 J/m², with a bare work function of 4.15 eV for TaIr₃ and Ta–N nearest across (its joined cell's furthest atom, of Al, moved 1.27 Å; less sure, for a rearranged joined cell)"], "bonding": "shortest distance across 1.95 Å (Ir–N, the film's atom first); contacts within 1.17 times their covalent radii and 0.7 Å of both atoms' shortest: Ir–N 8.8 per nm² at 1.95–2.30 Å, Ta–N 0.9 per nm² at 2.10 Å, Ir–Al 8.8 per nm² at 2.31–2.81 Å, Ir–Sc 4.4 per nm² at 2.54–3.07 Å, Ta–Al 0.9 per nm² at 3.18 Å", "structure": {"cell_A": [[5.592, 0.0, 0.0], [0.001, 20.222, 0.0], [0.0, 0.0, 44.8]], "symbols": "Sc Al Al Al N N N N Sc Al Al Al N N N N Sc Al Al Al N N N N Sc Al Al Al N N N N Sc Al Al Al N N N N Sc Al Al Al N N N N Sc Al Al Al N N N N Sc Al Al Al N N N N Sc Al Al Al N N N N Sc Al Al Al N N N N Sc Al Al Al N N N N Sc Al Al Al N N N N Sc Al Al Al N N N N Sc Al Al Al N N N N Sc Al Al Al N N N N Sc Al Al Al N N N N Sc Al Al Al N N N N Sc Al Al Al N N N N Sc Al Al Al N N N N Sc Al Al Al N N N N Sc Al Al Al N N N N Sc Al Al Al N N N N Sc Al Al Al N N N N Sc Al Al Al N N N N Ta Ir Ir Ir Ta Ir Ir Ir Ta Ir Ir Ir Ta Ir Ir Ir Ta Ir Ir Ir Ta Ir Ir Ir Ta Ir Ir Ir Ta Ir Ir Ir Ta Ir Ir Ir Ta Ir Ir Ir Ta Ir Ir Ir Ta Ir Ir Ir Ta Ir Ir Ir Ta Ir Ir Ir Ta Ir Ir Ir Ta Ir Ir Ir Ta Ir Ir Ir Ta Ir Ir Ir Ta Ir Ir Ir Ta Ir Ir Ir Ta Ir Ir Ir Ta Ir Ir Ir Ta Ir Ir Ir Ta Ir Ir Ir Ta Ir Ir Ir", "substrate_atoms": 192, "positions_from_the_learned_potential_A": [[2.72, 4.99, 6.61], [4.48, 2.71, 7.19], [3.01, 0.13, 7.06], [4.41, 7.66, 7.09], [4.64, 4.47, 6.89], [2.86, 1.93, 6.98], [4.55, 9.41, 6.69], [2.78, 6.93, 6.97], [0.03, 10.06, 8.28], [1.87, 7.6, 8.43], [5.57, 5.1, 8.38], [1.83, 2.55, 8.43], [2.0, 9.51, 8.42], [0.0, 7.06, 8.44], [1.73, 4.41, 8.3], [0.01, 2.03, 8.48], [2.77, 5.04, 9.96], [4.69, 2.62, 10.07], [2.84, 0.04, 10.03], [4.64, 7.6, 10.05], [4.78, 4.52, 10.03], [2.82, 2.01, 10.03], [4.58, 9.48, 9.96], [2.78, 7.12, 10.05], [0.0, 10.11, 11.62], [1.91, 7.68, 11.62], [0.04, 5.11, 11.62], [1.86, 2.54, 11.62], [2.0, 9.58, 11.62], [0.04, 7.07, 11.62], [1.76, 4.41, 11.62], [0.0, 2.08, 11.62], [2.8, 5.05, 13.22], [4.7, 2.63, 13.22], [2.83, 0.05, 13.22], [4.66, 7.6, 13.22], [4.79, 4.53, 13.22], [2.84, 2.01, 13.22], [4.55, 9.47, 13.22], [2.8, 7.13, 13.22], [0.0, 10.11, 14.82], [1.91, 7.68, 14.82], [0.04, 5.11, 14.82], [1.86, 2.54, 14.82], [2.0, 9.58, 14.82], [0.04, 7.07, 14.82], [1.76, 4.41, 14.82], [0.0, 2.08, 14.82], [2.8, 5.05, 16.42], [4.7, 2.63, 16.42], [2.83, 0.05, 16.42], [4.66, 7.6, 16.42], [4.79, 4.53, 16.42], [2.84, 2.01, 16.42], [4.55, 9.47, 16.42], [2.8, 7.13, 16.42], [0.0, 10.11, 18.02], [1.91, 7.68, 18.02], [0.04, 5.11, 18.02], [1.86, 2.54, 18.02], [2.0, 9.58, 18.02], [0.04, 7.07, 18.02], [1.76, 4.41, 18.02], [0.0, 2.08, 18.02], [2.79, 5.02, 19.65], [4.69, 2.61, 19.61], [2.83, 0.04, 19.63], [4.64, 7.6, 19.59], [4.78, 4.52, 19.6], [2.81, 2.02, 19.64], [4.56, 9.47, 19.63], [2.8, 7.09, 19.58], [0.04, 10.17, 21.19], [1.87, 7.62, 21.12], [0.01, 5.09, 21.19], [1.83, 2.57, 21.23], [1.97, 9.51, 21.08], [0.01, 7.05, 21.18], [1.76, 4.46, 21.33], [5.57, 2.1, 21.22], [2.72, 5.07, 23.0], [4.65, 2.57, 22.84], [2.82, 0.05, 22.8], [4.64, 7.71, 22.72], [4.71, 4.52, 22.78], [2.79, 2.02, 22.82], [4.63, 9.54, 22.79], [2.8, 7.17, 22.75], [4.52, 10.41, 24.67], [1.81, 7.94, 24.15], [5.47, 5.4, 24.2], [1.69, 2.37, 24.37], [2.28, 9.81, 24.28], [0.09, 7.24, 24.21], [1.53, 4.34, 24.65], [5.57, 1.67, 24.21], [2.72, 15.1, 6.61], [4.48, 12.82, 7.19], [3.01, 10.24, 7.06], [4.41, 17.77, 7.09], [4.64, 14.58, 6.89], [2.86, 12.04, 6.98], [4.55, 19.52, 6.69], [2.78, 17.04, 6.97], [0.03, 20.17, 8.28], [1.87, 17.71, 8.43], [5.57, 15.21, 8.38], [1.83, 12.66, 8.43], [2.01, 19.63, 8.42], [0.0, 17.17, 8.44], [1.73, 14.52, 8.3], [0.01, 12.14, 8.48], [2.77, 15.15, 9.96], [4.69, 12.73, 10.07], [2.84, 10.15, 10.03], [4.64, 17.71, 10.05], [4.78, 14.63, 10.03], [2.82, 12.12, 10.03], [4.58, 19.59, 9.96], [2.78, 17.23, 10.05], [0.0, 20.22, 11.62], [1.91, 17.79, 11.62], [0.04, 15.22, 11.62], [1.86, 12.66, 11.62], [2.0, 19.69, 11.62], [0.04, 17.18, 11.62], [1.76, 14.53, 11.62], [0.0, 12.19, 11.62], [2.8, 15.17, 13.22], [4.7, 12.74, 13.22], [2.83, 10.16, 13.22], [4.66, 17.71, 13.22], [4.79, 14.64, 13.22], [2.84, 12.12, 13.22], [4.55, 19.58, 13.22], [2.8, 17.25, 13.22], [0.0, 20.22, 14.82], [1.91, 17.79, 14.82], [0.04, 15.22, 14.82], [1.86, 12.66, 14.82], [2.0, 19.69, 14.82], [0.04, 17.18, 14.82], [1.76, 14.53, 14.82], [0.0, 12.19, 14.82], [2.8, 15.17, 16.42], [4.7, 12.74, 16.42], [2.83, 10.16, 16.42], [4.66, 17.71, 16.42], [4.79, 14.64, 16.42], [2.84, 12.12, 16.42], [4.55, 19.58, 16.42], [2.8, 17.25, 16.42], [0.0, 20.22, 18.02], [1.91, 17.79, 18.02], [0.04, 15.22, 18.02], [1.86, 12.66, 18.02], [2.0, 19.69, 18.02], [0.04, 17.18, 18.02], [1.76, 14.53, 18.02], [0.0, 12.19, 18.02], [2.77, 15.15, 19.69], [4.69, 12.75, 19.58], [2.85, 10.17, 19.56], [4.66, 17.71, 19.59], [4.78, 14.64, 19.63], [2.83, 12.14, 19.61], [4.57, 19.59, 19.65], [2.8, 17.22, 19.6], [5.58, 0.01, 21.28], [1.89, 17.74, 21.18], [0.02, 15.18, 21.25], [1.85, 12.68, 21.2], [1.97, 19.65, 21.22], [0.05, 17.11, 21.13], [1.78, 14.53, 21.4], [0.01, 12.24, 21.15], [2.67, 15.01, 23.18], [4.69, 12.73, 22.73], [2.92, 10.09, 22.51], [4.63, 17.58, 22.65], [4.71, 14.62, 22.91], [2.87, 12.03, 22.7], [4.49, 19.43, 22.79], [2.83, 17.06, 22.72], [5.45, 19.58, 24.53], [2.01, 17.79, 24.24], [5.48, 15.21, 24.54], [1.83, 11.68, 24.28], [2.0, 19.68, 24.38], [0.22, 17.11, 24.08], [1.56, 14.35, 25.15], [0.05, 12.04, 24.14], [1.55, 2.79, 38.15], [4.35, 2.8, 38.19], [2.93, 4.82, 37.09], [0.17, 4.82, 37.09], [4.34, 2.79, 35.64], [1.55, 2.8, 35.62], [0.15, 4.82, 34.29], [2.95, 4.82, 34.29], [1.55, 2.79, 32.91], [4.34, 2.8, 32.91], [2.95, 4.82, 31.56], [0.15, 4.82, 31.56], [4.33, 2.79, 30.23], [1.53, 2.8, 30.24], [0.09, 4.82, 28.94], [2.91, 4.83, 28.89], [1.65, 2.71, 27.55], [4.26, 2.85, 27.59], [2.95, 4.73, 26.15], [0.26, 4.61, 26.34], [1.55, 6.84, 38.15], [4.35, 6.84, 38.19], [2.93, 8.86, 37.09], [0.17, 8.86, 37.09], [4.34, 6.84, 35.64], [1.55, 6.84, 35.62], [0.15, 8.86, 34.29], [2.95, 8.86, 34.29], [1.55, 6.84, 32.91], [4.35, 6.84, 32.91], [2.95, 8.86, 31.56], [0.15, 8.86, 31.56], [4.33, 6.85, 30.18], [1.53, 6.85, 30.2], [0.16, 8.83, 28.81], [2.94, 8.85, 28.84], [1.57, 6.73, 27.43], [4.28, 6.76, 27.51], [2.83, 8.79, 26.21], [0.04, 8.54, 26.14], [1.55, 10.88, 38.15], [4.35, 10.88, 38.19], [2.93, 12.91, 37.09], [0.17, 12.9, 37.09], [4.34, 10.88, 35.64], [1.55, 10.89, 35.62], [0.15, 12.9, 34.29], [2.95, 12.9, 34.29], [1.55, 10.88, 32.91], [4.35, 10.89, 32.91], [2.95, 12.91, 31.56], [0.15, 12.91, 31.56], [4.36, 10.9, 30.14], [1.55, 10.88, 30.14], [0.19, 12.92, 28.8], [2.97, 12.9, 28.81], [1.53, 10.85, 27.43], [4.37, 10.85, 27.45], [2.95, 12.88, 26.13], [0.1, 12.91, 26.06], [1.55, 14.93, 38.15], [4.35, 14.93, 38.19], [2.93, 16.95, 37.09], [0.17, 16.95, 37.09], [4.34, 14.93, 35.64], [1.55, 14.93, 35.62], [0.15, 16.95, 34.29], [2.95, 16.95, 34.29], [1.55, 14.93, 32.91], [4.35, 14.93, 32.91], [2.95, 16.95, 31.56], [0.15, 16.95, 31.56], [4.36, 14.93, 30.14], [1.55, 14.93, 30.17], [0.17, 16.95, 28.86], [2.95, 16.96, 28.86], [1.61, 15.02, 27.17], [4.4, 14.93, 27.43], [3.17, 17.05, 26.24], [0.18, 17.13, 26.21], [1.55, 18.97, 38.15], [4.35, 18.97, 38.19], [2.93, 0.77, 37.09], [0.17, 0.77, 37.09], [4.34, 18.97, 35.64], [1.55, 18.97, 35.62], [0.15, 0.77, 34.29], [2.95, 0.77, 34.29], [1.55, 18.97, 32.91], [4.35, 18.97, 32.91], [2.95, 0.77, 31.56], [0.15, 0.77, 31.56], [4.37, 18.95, 30.18], [1.55, 18.98, 30.18], [0.16, 0.8, 28.88], [2.97, 0.76, 28.86], [1.57, 19.03, 27.45], [4.4, 19.07, 27.49], [2.79, 0.7, 26.08], [0.02, 1.19, 26.21]], "relaxed_positions_A": [[2.72, 4.99, 6.61], [4.48, 2.71, 7.19], [3.01, 0.13, 7.06], [4.41, 7.66, 7.09], [4.64, 4.47, 6.89], [2.86, 1.93, 6.98], [4.55, 9.41, 6.69], [2.78, 6.93, 6.97], [0.03, 10.06, 8.28], [1.87, 7.6, 8.43], [5.57, 5.1, 8.38], [1.83, 2.55, 8.43], [2.0, 9.51, 8.42], [0.0, 7.06, 8.44], [1.73, 4.41, 8.3], [0.01, 2.03, 8.48], [2.77, 5.04, 9.96], [4.69, 2.62, 10.07], [2.84, 0.04, 10.03], [4.64, 7.6, 10.05], [4.78, 4.52, 10.03], [2.82, 2.01, 10.03], [4.58, 9.48, 9.96], [2.78, 7.12, 10.05], [0.0, 10.11, 11.62], [1.91, 7.68, 11.62], [0.04, 5.11, 11.62], [1.86, 2.54, 11.62], [2.0, 9.58, 11.62], [0.04, 7.07, 11.62], [1.76, 4.41, 11.62], [0.0, 2.08, 11.62], [2.8, 5.05, 13.22], [4.7, 2.63, 13.22], [2.83, 0.05, 13.22], [4.66, 7.6, 13.22], [4.79, 4.53, 13.22], [2.84, 2.01, 13.22], [4.55, 9.47, 13.22], [2.8, 7.13, 13.22], [0.0, 10.11, 14.82], [1.91, 7.68, 14.82], [0.04, 5.11, 14.82], [1.86, 2.54, 14.82], [2.0, 9.58, 14.82], [0.04, 7.07, 14.82], [1.76, 4.41, 14.82], [0.0, 2.08, 14.82], [2.8, 5.05, 16.42], [4.7, 2.63, 16.42], [2.83, 0.05, 16.42], [4.66, 7.6, 16.42], [4.79, 4.53, 16.42], [2.84, 2.01, 16.42], [4.55, 9.47, 16.42], [2.8, 7.13, 16.42], [0.0, 10.11, 18.02], [1.91, 7.68, 18.02], [0.04, 5.11, 18.02], [1.86, 2.54, 18.02], [2.0, 9.58, 18.02], [0.04, 7.07, 18.02], [1.76, 4.41, 18.02], [0.0, 2.08, 18.02], [2.78, 5.0, 19.66], [4.69, 2.61, 19.61], [2.83, 0.04, 19.64], [4.64, 7.6, 19.59], [4.78, 4.51, 19.6], [2.81, 2.03, 19.64], [4.56, 9.49, 19.63], [2.81, 7.08, 19.58], [0.04, 10.15, 21.22], [1.88, 7.62, 21.13], [-0.0, 5.11, 21.19], [1.81, 2.57, 21.24], [1.98, 9.51, 21.08], [0.02, 7.06, 21.17], [1.74, 4.46, 21.34], [5.56, 2.08, 21.22], [2.7, 5.08, 23.03], [4.62, 2.6, 22.8], [2.81, 0.05, 22.85], [4.64, 7.71, 22.73], [4.68, 4.53, 22.74], [2.78, 2.02, 22.82], [4.62, 9.54, 22.81], [2.81, 7.17, 22.74], [4.52, 10.43, 24.71], [1.83, 7.91, 24.16], [5.4, 5.38, 24.21], [1.74, 2.43, 24.39], [2.27, 9.79, 24.3], [0.1, 7.22, 24.21], [1.49, 4.37, 24.64], [5.57, 1.82, 24.21], [2.72, 15.1, 6.61], [4.48, 12.82, 7.19], [3.01, 10.24, 7.06], [4.41, 17.77, 7.09], [4.64, 14.58, 6.89], [2.86, 12.04, 6.98], [4.55, 19.52, 6.69], [2.78, 17.04, 6.97], [0.03, 20.17, 8.28], [1.87, 17.71, 8.43], [5.57, 15.21, 8.38], [1.83, 12.66, 8.43], [2.01, 19.63, 8.42], [0.0, 17.17, 8.44], [1.73, 14.52, 8.3], [0.01, 12.14, 8.48], [2.77, 15.15, 9.96], [4.69, 12.73, 10.07], [2.84, 10.15, 10.03], [4.64, 17.71, 10.05], [4.78, 14.63, 10.03], [2.82, 12.12, 10.03], [4.58, 19.59, 9.96], [2.78, 17.23, 10.05], [0.0, 20.22, 11.62], [1.91, 17.79, 11.62], [0.04, 15.22, 11.62], [1.86, 12.66, 11.62], [2.0, 19.69, 11.62], [0.04, 17.18, 11.62], [1.76, 14.53, 11.62], [0.0, 12.19, 11.62], [2.8, 15.17, 13.22], [4.7, 12.74, 13.22], [2.83, 10.16, 13.22], [4.66, 17.71, 13.22], [4.79, 14.64, 13.22], [2.84, 12.12, 13.22], [4.55, 19.58, 13.22], [2.8, 17.25, 13.22], [0.0, 20.22, 14.82], [1.91, 17.79, 14.82], [0.04, 15.22, 14.82], [1.86, 12.66, 14.82], [2.0, 19.69, 14.82], [0.04, 17.18, 14.82], [1.76, 14.53, 14.82], [0.0, 12.19, 14.82], [2.8, 15.17, 16.42], [4.7, 12.74, 16.42], [2.83, 10.16, 16.42], [4.66, 17.71, 16.42], [4.79, 14.64, 16.42], [2.84, 12.12, 16.42], [4.55, 19.58, 16.42], [2.8, 17.25, 16.42], [0.0, 20.22, 18.02], [1.91, 17.79, 18.02], [0.04, 15.22, 18.02], [1.86, 12.66, 18.02], [2.0, 19.69, 18.02], [0.04, 17.18, 18.02], [1.76, 14.53, 18.02], [0.0, 12.19, 18.02], [2.77, 15.14, 19.71], [4.7, 12.75, 19.59], [2.85, 10.18, 19.56], [4.66, 17.71, 19.59], [4.78, 14.64, 19.64], [2.83, 12.15, 19.61], [4.57, 19.6, 19.66], [2.8, 17.21, 19.59], [5.58, -0.01, 21.33], [1.9, 17.74, 21.19], [0.02, 15.19, 21.27], [1.86, 12.68, 21.21], [1.98, 19.65, 21.23], [0.05, 17.12, 21.14], [1.78, 14.53, 21.42], [0.01, 12.22, 21.15], [2.67, 15.0, 23.21], [4.69, 12.73, 22.74], [2.91, 10.08, 22.53], [4.62, 17.58, 22.67], [4.71, 14.62, 22.91], [2.87, 12.01, 22.68], [4.48, 19.44, 22.86], [2.83, 17.04, 22.72], [5.42, 19.41, 24.65], [2.01, 17.76, 24.25], [5.5, 15.2, 24.55], [1.84, 11.68, 24.28], [1.93, 19.65, 24.37], [0.22, 17.11, 24.09], [1.55, 14.31, 25.22], [0.07, 12.04, 24.14], [1.52, 2.75, 38.13], [4.32, 2.75, 38.18], [2.9, 4.77, 37.08], [0.14, 4.77, 37.08], [4.31, 2.75, 35.62], [1.52, 2.75, 35.61], [0.12, 4.77, 34.27], [2.92, 4.77, 34.27], [1.52, 2.75, 32.9], [4.31, 2.75, 32.9], [2.92, 4.77, 31.54], [0.12, 4.77, 31.54], [4.31, 2.74, 30.19], [1.51, 2.74, 30.23], [0.1, 4.77, 28.93], [2.9, 4.79, 28.88], [1.61, 2.68, 27.56], [4.23, 2.79, 27.59], [2.92, 4.73, 26.14], [0.24, 4.6, 26.34], [1.52, 6.79, 38.13], [4.32, 6.79, 38.18], [2.9, 8.81, 37.08], [0.14, 8.81, 37.08], [4.31, 6.79, 35.62], [1.52, 6.79, 35.61], [0.12, 8.81, 34.27], [2.92, 8.81, 34.27], [1.52, 6.79, 32.9], [4.31, 6.79, 32.9], [2.92, 8.81, 31.54], [0.12, 8.81, 31.54], [4.32, 6.8, 30.15], [1.51, 6.8, 30.2], [0.14, 8.79, 28.81], [2.92, 8.82, 28.85], [1.54, 6.69, 27.48], [4.27, 6.72, 27.52], [2.85, 8.73, 26.22], [0.04, 8.46, 26.09], [1.52, 10.84, 38.13], [4.32, 10.84, 38.18], [2.9, 12.86, 37.08], [0.14, 12.86, 37.08], [4.31, 10.84, 35.62], [1.52, 10.84, 35.61], [0.12, 12.86, 34.27], [2.92, 12.86, 34.27], [1.52, 10.84, 32.9], [4.31, 10.84, 32.9], [2.92, 12.86, 31.54], [0.12, 12.86, 31.54], [4.33, 10.84, 30.13], [1.52, 10.83, 30.14], [0.15, 12.88, 28.8], [2.93, 12.85, 28.84], [1.55, 10.81, 27.43], [4.33, 10.83, 27.46], [2.9, 12.84, 26.16], [0.07, 12.9, 26.08], [1.52, 14.88, 38.13], [4.32, 14.88, 38.18], [2.9, 16.9, 37.08], [0.14, 16.9, 37.08], [4.31, 14.88, 35.62], [1.52, 14.88, 35.61], [0.12, 16.9, 34.27], [2.92, 16.9, 34.27], [1.52, 14.88, 32.9], [4.31, 14.88, 32.9], [2.92, 16.9, 31.54], [0.12, 16.9, 31.54], [4.34, 14.88, 30.13], [1.54, 14.88, 30.19], [0.14, 16.89, 28.87], [2.9, 16.92, 28.87], [1.55, 14.91, 27.24], [4.34, 14.89, 27.47], [3.12, 16.95, 26.26], [0.17, 17.07, 26.23], [1.52, 18.93, 38.13], [4.32, 18.93, 38.18], [2.9, 0.73, 37.08], [0.14, 0.72, 37.08], [4.31, 18.92, 35.62], [1.52, 18.93, 35.61], [0.12, 0.72, 34.27], [2.92, 0.72, 34.27], [1.52, 18.93, 32.9], [4.31, 18.93, 32.9], [2.92, 0.73, 31.54], [0.12, 0.73, 31.54], [4.34, 18.91, 30.16], [1.51, 18.93, 30.18], [0.12, 0.73, 28.85], [2.93, 0.72, 28.85], [1.58, 18.96, 27.47], [4.33, 18.99, 27.49], [2.76, 0.69, 26.1], [0.0, 1.29, 26.08]], "largest_force_eV_per_A": 0.065}, "run_times": ["structure search with the learned potential PET-MAD and D3 (292 atoms): 1,577 s on 16 vCPUs (AMD EPYC).", "r²SCAN+rVV10 potentials and edges of a bulk crystal in our DFT code (8 atoms): 4 s on 16 vCPUs (AMD EPYC).", "HSE06 band edges of a bulk crystal in our DFT code (8 atoms): 8 s on 16 vCPUs (AMD EPYC).", "r²SCAN+rVV10 relaxation of a slab in our DFT code, 2 runs (292 atoms): 2,114 to 2,437 s each on 60 vCPUs (Intel Xeon).", "r²SCAN+rVV10 single point of a slab in our DFT code, 2 runs (292 atoms): 370 to 828 s each on 60 vCPUs (AMD EPYC, Intel Xeon).", "r²SCAN+rVV10 relaxation of a slab in our DFT code, 3 runs (100 to 192 atoms): 177 to 374 s each on 16 vCPUs (Intel Xeon).", "r²SCAN+rVV10 single point of a slab in our DFT code, 3 runs (100 to 192 atoms): 80 to 196 s each on 16 vCPUs (Intel Xeon)."]}